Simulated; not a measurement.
{"title": "C dissolved in NiSi, between its sites and at its vacancies", "series": ["C in silicides, at vacancies", "C in silicides, between the sites", "Light impurities in NiSi, at Ni vacancies", "Light impurities in NiSi, at Si vacancies", "Light impurities in NiSi, between the sites"], "method": "Plane-wave PAW DFT in VASP 6.6.1, in a neutral periodic cell of the ideal crystal, of fixed size, with no spin–orbit coupling. The supercells have no spin, though PBEsol tested the guest's main structures for a moment. The learned potentials PET-MAD-S 1.6 and PET-OMat-S 1.0 proposed structures and shaped the optimiser's steps, and give none of the values. r²SCAN relaxed them with quicker settings: a coarse 2×2×2 k-mesh, a smearing of 0.2 eV, a cutoff of 400 eV, and softer PAW datasets, some with fewer semicore shells. Those also gave the guest's force constants, by central differences with the host held still. Its final energies are single points at 500 eV, with the recommended or harder datasets, on a 5×5×5 mesh in the coarse mesh's density (Harris's energy), extrapolated from a smearing of 0.1 eV to none. For those each structure was given any symmetry that it had within 0.1 Å, and stretched to those datasets' lattice, which was relaxed at 800 eV. r²SCAN+rVV10, PBEsol and RPBE gave single points at those structures on the coarse mesh, stretched to each one's own lattice (for r²SCAN+rVV10 only to first order, by the pressure), and take r²SCAN's correction for the mesh and its force constants. Each relaxed its own gases and elements.", "search": "Each potential relaxed the guest from starts all over the crystal and within 2.8 Å of each vacancy, and shook the lowest forms. Forms with a neighbour of another element in the vacancy, and the guest at that neighbour's site, were also sought. r²SCAN screened the unlike low ones by single points, and relaxed the likeliest. A lower form can be missed, and the guest meets no other defect or guest. Twenty random cases were searched again, harder and from another seed but with the same potentials. They gave no lower interstitial, and one trap that was 0.04 eV lower. ", "definitions": "A solution energy is that of putting one guest atom in the crystal, in the lowest form found, and is positive where that costs energy. It's static unless it has the zero-point energies, of the guest and the gas alone. At a vacancy the guest may take the empty site or lie beside it, and the removed atom joins its own pure element (face-centred cubic Ni; diamond-cubic Si), so those energies are lower in a crystal that is poor in that element, and the sites are not for one equilibrium. A binding energy is that gained when an interstitial guest meets a vacancy that is already there. A solubility is the guests per host atom in equilibrium with 1 bar of each named gas, for an ideal gas and guests that don't meet. Above about −2 it only says how far the guest's activity must fall for the solution to be dilute, and any compound that the guest forms with the host would cap it. Values at a temperature count the guest's own harmonic vibrations and its equivalent places, but not the host's vibrations, expansion, melting or changes of phase, which can be worth a decade or two. A relaxation volume is the defect's swelling of the crystal at a fixed shape: the rise in the cell's pressure times its volume, over the bulk modulus for an even scaling of the perfect crystal. A free crystal's can differ much where the crystal is anisotropic or its atoms shift under pressure, and a small one even in sign. The strain energy is roughly what the even swelling would release, and hasn't been taken off.", "known_errors": "We found no sound measurement for this sort of guest and host, so these values are unchecked. In tests, a still finer mesh moved solution and binding energies by up to 0.07 eV (6%) in eight cases, harder datasets at 600 eV by up to 0.04 eV (1%) in six, and a self-consistent density moved five solution energies by up to 0.03 eV (1%). Seventeen metals' vacancies were within 3% of a second program's. The fine mesh's own correction can be 0.6 eV (20 to 60%), so the other methods, which borrow it, aren't wholly independent. The cell's size wasn't tested. Relaxation volumes come from the coarse mesh, and were up to 12% off for five interstitials, and probably about 20% for copper's vacancy, though one doubtful test gave 50%.", "host": {"name": "NiSi", "structure": "MnP type", "space_group": "Pnma (62)", "r²SCAN lattice constants, Å": [5.109, 3.343, 5.572], "r²SCAN bulk modulus, under a uniform stretch with no relaxation, GPa": 191, "supercell": "96 sites, about 11 Å or more from their images", "formation energy, eV per atom": {"r²SCAN": -0.48, "r²SCAN+rVV10": -0.49, "PBEsol": -0.59, "RPBE": -0.47}, "r²SCAN mean Bader charges, e": {"Ni": -0.55, "Si": 0.55}}, "forms": {"as an interstitial": {"solution energy, eV": {"from diamond": {"static": {"r²SCAN": 3.14, "r²SCAN+rVV10": 3.17, "PBEsol": 3.15, "RPBE": 2.97}}, "from CH₄, leaving H₂": {"static": {"r²SCAN": 4.48, "r²SCAN+rVV10": 4.39, "PBEsol": 4.45, "RPBE": 4.42}, "with zero-point energies": {"r²SCAN": 3.94, "r²SCAN+rVV10": 3.84, "PBEsol": 3.91, "RPBE": 3.89}}}, "agreement": "r²SCAN, r²SCAN+rVV10, PBEsol and RPBE put the static solution energy from diamond from 2.97 to 3.17 eV, a spread of 6% of r²SCAN's value.", "log₁₀ of the solubility in this form": {"under CH₄ and H₂": {"100 °C": {"r²SCAN": -50.1, "r²SCAN+rVV10": -48.9, "PBEsol": -49.8, "RPBE": -49.6}, "400 °C": {"r²SCAN": -25.5, "r²SCAN+rVV10": -24.8, "PBEsol": -25.3, "RPBE": -25.2}, "800 °C": {"r²SCAN": -13.8, "r²SCAN+rVV10": -13.3, "PBEsol": -13.6, "RPBE": -13.6}}}, "r²SCAN's lowest form": {"form": "The guest lies 1.54 Å from the nearest site, which is one of Ni.", "guest's nearest atoms' distances, Å": {"Si": [1.81, 1.9, 2.26], "Ni": [1.91, 1.94, 2.0]}, "guest's Bader charge, e": -2.0, "guest's Bader volume, Å³": 11.1, "quanta of the guest's vibrations, meV": [66, 80, 94], "relaxation volume, Å³": 8.7, "strain energy of the fixed cell, eV": 0.04, "atoms around the guest (x y z from it, Å)": "Si 1.80 0.16 -0.16; Si -0.95 0.13 1.63; Ni -0.08 0.42 -1.86; Ni 0.06 -1.84 0.61; Ni 0.00 1.95 0.44; Si -1.46 -1.39 -1.04; Si -1.73 1.93 -1.11; Ni -2.53 -1.54 1.12; Ni 2.62 -1.55 1.13; Si 0.93 -1.56 2.71; Ni -2.54 1.87 1.09; Si 0.90 1.89 2.62; Ni 2.59 1.88 1.10; Si 0.87 -1.44 -2.95; Ni 2.49 0.19 -2.36; Si -3.44 0.15 -0.16"}, "other low forms": [{"static energy over that form, eV": {"r²SCAN": 0.12, "r²SCAN+rVV10": 0.11, "PBEsol": 0.11, "RPBE": 0.16}, "in r²SCAN": {"form": "The guest lies 0.78 Å from the nearest site, which is one of Ni. Site with no atom of its own within 0.7 Å: Ni (0.8 Å from the guest). An atom of Ni (2.0 Å from the guest) lies off the sites, or shares one.", "guest's nearest atoms' distances, Å": {"Si": [1.92, 1.92, 2.13, 2.14], "Ni": [2.03, 2.05]}, "guest's Bader charge, e": -2.17, "guest's Bader volume, Å³": 12.6, "quanta of the guest's vibrations, meV": [48, 72, 78], "relaxation volume, Å³": 7.7, "strain energy of the fixed cell, eV": 0.03, "atoms around the guest (x y z from it, Å)": "Si -0.39 1.72 -0.75; Si -0.39 -1.72 -0.75; Ni 1.37 0.00 1.50; Ni -2.04 0.00 -0.16; Si 1.42 0.00 -1.58; Si -0.88 0.00 1.95; Si 2.22 1.94 1.12; Si 2.22 -1.94 1.12; Ni 3.18 0.00 -0.17; Ni 0.48 1.86 2.73; Ni 0.48 -1.86 2.73; Ni 0.49 1.67 -2.91; Ni 0.49 -1.67 -2.91; Ni 0.55 -3.38 0.53; Ni 0.55 3.38 0.53; Ni -2.07 1.67 -2.26; Ni -2.07 -1.67 -2.26"}}]}, "at the Ni vacancy": {"lone vacancy's formation energy, eV": {"r²SCAN": 2.09, "r²SCAN+rVV10": 2.12, "PBEsol": 2.08, "RPBE": 1.93}, "solution energy, with the making of the vacancy, eV": {"from diamond": {"static": {"r²SCAN": 3.35, "r²SCAN+rVV10": 3.39, "PBEsol": 3.53, "RPBE": 3.23}}, "from CH₄, leaving H₂": {"static": {"r²SCAN": 4.69, "r²SCAN+rVV10": 4.61, "PBEsol": 4.82, "RPBE": 4.68}, "with zero-point energies": {"r²SCAN": 4.14, "r²SCAN+rVV10": 4.06, "PBEsol": 4.28, "RPBE": 4.15}}}, "binding energy, eV": {"static": {"r²SCAN": 1.88, "r²SCAN+rVV10": 1.9, "PBEsol": 1.71, "RPBE": 1.68}, "with zero-point energies": {"r²SCAN": 1.89, "r²SCAN+rVV10": 1.91, "PBEsol": 1.71, "RPBE": 1.68}}, "agreement": "r²SCAN, r²SCAN+rVV10, PBEsol and RPBE put the static binding energy from 1.68 to 1.90 eV, a spread of 12% of r²SCAN's value.", "log₁₀ of the vacancies per host atom that would trap half of the guests": {"100 °C": {"r²SCAN": -25.5, "r²SCAN+rVV10": -25.7, "PBEsol": -23.1, "RPBE": -22.7}, "400 °C": {"r²SCAN": -14.1, "r²SCAN+rVV10": -14.2, "PBEsol": -12.8, "RPBE": -12.6}, "800 °C": {"r²SCAN": -8.8, "r²SCAN+rVV10": -8.9, "PBEsol": -8.0, "RPBE": -7.9}}, "in r²SCAN": {"form": "The guest lies 0.91 Å from the nearest site, which is one of Ni. Site with no atom of its own within 0.7 Å: Ni (0.9 Å from the guest).", "guest's nearest atoms' distances, Å": {"Si": [1.89, 1.89, 1.89, 2.08], "Ni": [2.0]}, "guest's Bader charge, e": -2.54, "guest's Bader volume, Å³": 13.9, "quanta of the guest's vibrations, meV": [64, 82, 83], "relaxation volume, Å³": 1.0, "strain energy of the fixed cell, eV": 0.0, "atoms around the guest (x y z from it, Å)": "Si 0.36 0.00 1.85; Si 0.30 -1.71 -0.75; Si 0.30 1.71 -0.75; Ni 1.98 0.00 -0.23; Si -1.50 0.00 -1.44; Si -2.33 -1.70 1.15; Si -2.33 1.70 1.15; Ni -3.28 0.00 -0.09; Ni -0.69 -1.82 2.72; Ni -0.69 1.82 2.72; Ni -0.63 -1.63 -2.88; Ni -0.63 1.63 -2.88; Si 2.79 -1.65 1.11; Si 2.79 1.65 1.11; Ni -0.72 -3.32 0.54; Ni -0.72 3.32 0.54; Ni 1.95 -1.70 -2.28; Ni 1.95 1.70 -2.28"}}, "at the Si vacancy": {"lone vacancy's formation energy, eV": {"r²SCAN": 1.69, "r²SCAN+rVV10": 1.82, "PBEsol": 2.12, "RPBE": 1.55}, "solution energy, with the making of the vacancy, eV": {"from diamond": {"static": {"r²SCAN": 3.34, "r²SCAN+rVV10": 3.37, "PBEsol": 3.52, "RPBE": 3.26}}, "from CH₄, leaving H₂": {"static": {"r²SCAN": 4.68, "r²SCAN+rVV10": 4.59, "PBEsol": 4.82, "RPBE": 4.7}, "with zero-point energies": {"r²SCAN": 4.09, "r²SCAN+rVV10": 4.0, "PBEsol": 4.24, "RPBE": 4.13}}}, "binding energy, eV": {"static": {"r²SCAN": 1.49, "r²SCAN+rVV10": 1.62, "PBEsol": 1.75, "RPBE": 1.27}, "with zero-point energies": {"r²SCAN": 1.53, "r²SCAN+rVV10": 1.66, "PBEsol": 1.79, "RPBE": 1.31}}, "agreement": "r²SCAN, r²SCAN+rVV10, PBEsol and RPBE put the static binding energy from 1.27 to 1.75 eV, a spread of 32% of r²SCAN's value.", "log₁₀ of the vacancies per host atom that would trap half of the guests": {"100 °C": {"r²SCAN": -21.0, "r²SCAN+rVV10": -22.7, "PBEsol": -24.5, "RPBE": -18.0}, "400 °C": {"r²SCAN": -11.9, "r²SCAN+rVV10": -12.8, "PBEsol": -13.8, "RPBE": -10.2}, "800 °C": {"r²SCAN": -7.6, "r²SCAN+rVV10": -8.2, "PBEsol": -8.8, "RPBE": -6.6}}, "in r²SCAN": {"form": "The guest is on a site of Si, 0.33 Å from its centre.", "guest's nearest atoms' distances, Å": {"Ni": [1.93, 2.03, 2.03, 2.09, 2.09]}, "guest's Bader charge, e": -0.71, "guest's Bader volume, Å³": 9.7, "quanta of the guest's vibrations, meV": [28, 51, 66], "relaxation volume, Å³": -5.2, "strain energy of the fixed cell, eV": 0.01, "atoms around the guest (x y z from it, Å)": "Ni -1.21 0.00 1.50; Ni 1.15 -1.34 -0.99; Ni 1.15 1.34 -0.99; Ni -1.27 -1.59 -0.48; Ni -1.27 1.59 -0.48; Ni 1.22 0.00 2.34; Si -2.28 0.00 -1.80; Si 2.15 -1.67 1.09; Si 2.15 1.67 1.09; Si -0.40 -1.65 -2.68; Si -0.40 1.65 -2.68; Si 0.33 -3.27 0.09; Si 0.33 3.27 0.09; Si -0.38 -1.66 2.87; Si -0.38 1.66 2.87; Si 2.91 0.00 -1.76; Ni 1.18 0.00 -3.28"}}}, "run_times": ["a perfect crystal, relaxed in r²SCAN in VASP, 5 runs (1 to 8 atoms): 64 to 976 s each on 32 vCPUs (AMD EPYC, Intel Xeon).", "a perfect crystal, relaxed in PBEsol in VASP, 4 runs (1 to 8 atoms): 35 to 882 s each on 32 vCPUs (AMD EPYC, Intel Xeon).", "a perfect crystal, relaxed in RPBE in VASP, 4 runs (1 to 8 atoms): 33 to 1,000 s each on 32 vCPUs (AMD EPYC, Intel Xeon).", "a perfect crystal, relaxed in r²SCAN+rVV10 in VASP, 4 runs (1 to 8 atoms): 68 to 1,468 s each on 32 vCPUs (AMD EPYC, Intel Xeon).", "a reference gas, relaxed in r²SCAN in VASP, with its vibrations, 2 runs (2 to 5 atoms): 197 to 443 s each on 16 vCPUs (AMD EPYC).", "a reference gas, relaxed in PBEsol in VASP, with its vibrations, 2 runs (2 to 5 atoms): 195 to 223 s each on 16 vCPUs (AMD EPYC).", "a reference gas, relaxed in RPBE in VASP, with its vibrations, 2 runs (2 to 5 atoms): 90 to 269 s each on 16 vCPUs (AMD EPYC, Intel Xeon).", "a reference gas, relaxed in r²SCAN+rVV10 in VASP, with its vibrations, 2 runs (2 to 5 atoms): 550 to 2,214 s each on 16 vCPUs (AMD EPYC).", "single points in r²SCAN and r²SCAN+rVV10 in VASP, with Bader charges by critic2, and r²SCAN's levels on the fine mesh, 12 runs (95 to 97 atoms): 2,219 to 6,098 s each on 32 vCPUs (AMD EPYC, Intel Xeon).", "a PBEsol single point in VASP, on the coarse mesh, 12 runs (95 to 97 atoms): 304 to 732 s each on 16 vCPUs (AMD EPYC, Intel Xeon).", "a RPBE single point in VASP, on the coarse mesh, 12 runs (95 to 97 atoms): 470 to 772 s each on 16 vCPUs (AMD EPYC, Intel Xeon).", "a search for forms and paths with the learned potential PET-MAD-S 1.6, which only proposes structures (97 atoms): 1,319 s on 8 vCPUs (AMD EPYC).", "a search for forms and paths with the learned potential PET-OMat-S 1.0, which only proposes structures (97 atoms): 1,055 s on 8 vCPUs (AMD EPYC).", "the choice of the next runs, with any further paths from the learned potential PET-MAD-S 1.6, 12 runs: 2 to 5 s each on 4 vCPUs (AMD EPYC, Intel Xeon).", "a r²SCAN single point in VASP, to screen a proposed structure, 70 runs (95 to 97 atoms): 405 to 1,986 s each on 16 vCPUs (AMD EPYC, Intel Xeon).", "a r²SCAN relaxation in VASP, with the guest's force constants, 8 runs (96 to 97 atoms): 1,231 to 7,299 s each on 32 vCPUs (AMD EPYC, Intel Xeon).", "a r²SCAN search for a saddle in VASP, with the guest's force constants and a descent to its ends, 6 runs (97 atoms): 4,314 to 11,558 s each on 32 vCPUs (AMD EPYC).", "PBEsol single points in VASP, with and without spin, 4 runs (96 to 97 atoms): 1,098 to 1,255 s each on 16 vCPUs (AMD EPYC).", "a search for single sites' forms with the learned potential PET-MAD-S 1.6, which only proposes structures, 2 runs (95 atoms): 472 to 602 s each on 4 vCPUs (AMD EPYC).", "a search for single sites' forms with the learned potential PET-OMat-S 1.0, which only proposes structures, 2 runs (95 atoms): 325 to 388 s each on 4 vCPUs (AMD EPYC).", "a r²SCAN relaxation in VASP, 2 runs (95 atoms): 648 to 865 s each on 32 vCPUs (AMD EPYC).", "a search for the guest's forms at a vacancy with the learned potential PET-MAD-S 1.6, which only proposes structures, 4 runs (96 atoms): 162 to 561 s each on 8 vCPUs (AMD EPYC, Intel Xeon).", "a search for the guest's forms at a vacancy with the learned potential PET-OMat-S 1.0, which only proposes structures, 2 runs (96 atoms): 166 to 186 s each on 8 vCPUs (AMD EPYC)."]}